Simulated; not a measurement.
{"material": "Pm-3m LaMg(111) on Pnma SrZnO₂(001)", "family": "metals on semiconductors and insulators", "design": {"substrate": "SrZnO2", "film": "LaMg", "fit": 1}, "method": "One abrupt interface between two stoichiometric slabs in vacuum, at 0 K, with the film strained to the substrate. Indices are on the axes of each space group's standard setting. Each crystal was relaxed beforehand in r²SCAN+rVV10 in VASP. The learned potential PET-MAD ranked its faces and endings, and with D3 chose the arrangement, and but for magnetic metals and some other magnets set the film's thinning and inner displacements and each slab's far face, which DFT holds as they are. r²SCAN+rVV10 in our DFT code (PAW, 480 eV, dipole correction) relaxed up to 6 Å on each side of the interface, and the same atoms of each slab alone, for up to three pairs of endings. The values are those of the pair with the highest work of separation less the cost of its two cuts, which is the potential's less what the bare slabs gain in DFT. Band edges are those of the unstrained bulk crystals in HSE06, plus any spin–orbit shift from r²SCAN in VASP, lined up by the atoms' potentials in each slab's middle, and followed to the interface along any field there.", "check_against_measurements": {"summary": "The barriers were compared with published measurements on 249 pairs, whatever face was measured and with a pair's two barriers related by its measured gap, and were 0.45 eV off for electrons and 0.53 for holes (root mean square), with the largest misses on wide gaps. Their differences between two substrates under one metal beat predicting none, though for electrons only narrowly without the gaps of over 5 eV, but those between two metals on one substrate didn't: they were 0.44 eV off against 0.38, though 70% of those measured at 0.2 eV or more had the right sign. The works were compared with those of 62 pairs, mostly from liquid drops on ceramics or glass and then raised by 28% (the median by which the solid metals' calculated surface energies exceed their liquids' measured surface tensions), and were 0.76 J/m² too high on average, most of all on nitrides, SiC and diamond, and their differences were worse than predicting none (1.04 against 0.54 J/m²). The dipole is unchecked. Where two metals' barriers were calculated to differ by 0.65 eV or more, the measured difference was typically a third of that, so a ranking of metals is the calculation's, and may not hold in real contacts. The 25 electron barriers that were calculated at 0.6 eV or less, with 1.5 eV or more for holes, were 0.5 eV too low on average. About a fifth of the library was added after this comparison: most of its magnets, ordered alloys and semimetals, every crystal of over 24 atoms, and those with Pr, Nd or a noble gas. Eleven electron barriers with those metals, seven of them Cr's, were then 0.77 eV off, or 0.43 without Cr on BN, which was 2.2 eV too low. Three more were stopped unfinished.", "properties": {"electron barrier": {"bar": "missed, with an error in a change of substrate of 0.63 eV, against a bar of 0.40 and 1.31 for predicting no change", "least_change_taken_as_resolved": "0.65 eV"}, "hole barrier": {"bar": "missed, with an error in a change of substrate of 0.80 eV, against a bar of 0.40 and 1.71 for predicting no change", "least_change_taken_as_resolved": "0.8 eV"}}, "failed": {"a barrier's change between two metals on one substrate": "an error of 0.44 eV, against a bar of 0.40 and 0.38 for predicting no change", "work of separation": "an error in a change of 1.04 J/m², against a bar of 0.45 and 0.54 for predicting no change"}}, "known_limit": "Against measurements of liquid metals on crystals with a gap, this method's works of separation did worse than predicting no change. They are those of ideal, clean faces, and can be many times the measured ones, above all on diamond, SiC and nitrides.", "warnings": ["Nothing tests how far the two crystals would react in time, or whether this interface could be grown. Other faces, endings or oxygen contents can give very different values."], "caution": "Some of these results are doubtful; see the notes after them.", "substrate": {"formula": "SrZnO2", "space_group": "Pnma", "lattice_lengths_A": [5.791, 3.333, 11.318], "face": "(001)", "cells_in_the_ending": 1, "outer_planes_before_relaxing": "O, SrZn at 1.0 Å, O₂ at 2.4 Å", "on_the_relaxed_bare_face": "each element's outermost atom lies at a depth of 0.0 Å for O, 0.7 Å for Zn and 1.0 Å for Sr", "hse06_gap_eV": 3.86, "r2scan_rvv10_gap_without_spin_orbit_coupling_eV": 2.74, "spin_orbit_coupling_included": true, "bare_ionisation_energy_eV": 6.43, "bare_electron_affinity_eV": 2.57}, "film": {"formula": "LaMg", "space_group": "Pm-3m", "lattice_lengths_A": [3.963, 3.963, 3.963], "face": "(111)", "cells_in_the_ending": 1, "outer_planes_before_relaxing": "Mg, La at 1.1 Å, Mg at 2.3 Å", "on_the_relaxed_bare_face": "each element's outermost atom lies at a depth of 0.0 Å for Mg and 1.0 Å for La", "note": "The lattice lengths are the unstrained crystal's, and the bare levels the strained film's.", "bare_work_function_eV": 3.27}, "fit": "2 cells of LaMg(111) on 3 of SrZnO₂(001), with [10-1] along [100], in 57.9 Å² and 120 atoms; the film is strained by +3.3% and +3.0% in the plane and −1.0% along its normal", "values": {"electron_barrier_eV": 0.46, "hole_barrier_eV": 3.4, "work_of_separation_J_per_m2": 2.0, "shortest_distance_across_A": 1.91, "interface_dipole_eV": 0.24}, "standard_errors": {}, "definitions": {"electron_barrier_eV": "The substrate's conduction edge less the Fermi level.", "hole_barrier_eV": "The Fermi level less the substrate's valence edge.", "work_of_separation_J_per_m2": "The energy to part the interface into two relaxed slabs, with the film still strained.", "shortest_distance_across_A": "The shortest distance between an atom of the substrate and one of the film.", "interface_dipole_eV": "How far joining raises the film's levels against the substrate's, from where a common vacuum level puts them."}, "search": ["the learned potential PET-MAD, with D3's dispersion, relaxed 32 placings of 2 pairs of endings, and has a work of separation of 1.54 J/m² for this one", "SrZnO₂ ends, before relaxing and in one cell of its face, in O, SrZn at 1.0 Å, O₂ at 2.4 Å", "LaMg ends, before relaxing and in one cell of its face, in Mg, La at 1.1 Å, Mg at 2.3 Å"], "other_endings": ["in the same DFT with LaMg ending in La, Mg at 1.1 Å, La at 2.3 Å, which ranks 0.51 J/m² behind: electron barrier 0.06 eV, hole barrier 3.80 eV, dipole −0.02 eV and work of separation 1.48 J/m², with a bare work function of 2.61 eV for LaMg and La–O nearest across (its joined cell's furthest atom, of La, moved 0.70 Å; less sure, for charge in r²SCAN's own bands)"], "bonding": "shortest distance across 1.91 Å (Mg–O, the film's atom first); contacts within 1.17 times their covalent radii and 0.7 Å of both atoms' shortest: Mg–O 5.2 per nm² at 1.91–2.30 Å, La–O 3.5 per nm² at 2.22–2.23 Å, Mg–Zn 3.5 per nm² at 2.85 Å", "structure": {"cell_A": [[0.0, 5.791, 0.0], [-9.999, 0.0, 0.0], [0.0, 0.0, 48.0]], "symbols": "O Zn Sr O O Sr Zn O O Zn Sr O O Sr Zn O O Zn Sr O O Sr Zn O O Zn Sr O O Sr Zn O O Zn Sr O O Sr Zn O O Zn Sr O O Sr Zn O O Zn Sr O O Sr Zn O O Zn Sr O O Sr Zn O O Zn Sr O O Sr Zn O O Zn Sr O O Sr Zn O O Zn Sr O O Sr Zn O O Zn Sr O O Sr Zn O La Mg La Mg La Mg La Mg La Mg La Mg La Mg La Mg La Mg La Mg La Mg La Mg", "substrate_atoms": 96, "positions_from_the_learned_potential_A": [[-4.17, 4.41, 6.61], [-5.83, 3.94, 7.31], [-4.17, 0.88, 7.57], [-5.83, 2.44, 8.61], [-5.83, 5.42, 8.94], [-4.17, 3.9, 10.05], [-5.83, 1.1, 10.18], [-4.16, 1.49, 11.15], [-5.83, 4.29, 12.04], [-4.17, 4.61, 13.06], [-5.83, 1.78, 13.07], [-4.17, 0.29, 14.33], [-4.17, 3.19, 14.5], [-5.83, 4.68, 15.75], [-4.17, 1.71, 15.77], [-5.83, 1.39, 16.78], [-4.17, 4.4, 17.7], [-5.83, 4.08, 18.72], [-4.17, 1.11, 18.73], [-5.83, 2.61, 19.98], [-5.83, 5.5, 20.16], [-4.17, 4.01, 21.41], [-5.83, 1.18, 21.43], [-4.17, 1.5, 22.44], [-5.82, 4.35, 23.42], [-4.17, 4.68, 24.36], [-5.84, 1.89, 24.44], [-4.12, 0.32, 25.65], [-4.16, 3.17, 25.96], [-5.87, 4.78, 27.0], [-3.93, 1.64, 27.19], [-4.95, 0.61, 28.52], [-0.83, 4.41, 6.61], [-2.5, 3.94, 7.31], [-0.83, 0.88, 7.57], [-2.5, 2.44, 8.61], [-2.5, 5.42, 8.94], [-0.83, 3.9, 10.05], [-2.5, 1.1, 10.18], [-0.83, 1.49, 11.15], [-2.5, 4.29, 12.04], [-0.83, 4.61, 13.06], [-2.5, 1.78, 13.07], [-0.83, 0.29, 14.33], [-0.83, 3.19, 14.5], [-2.5, 4.68, 15.75], [-0.83, 1.71, 15.77], [-2.5, 1.39, 16.78], [-0.83, 4.4, 17.7], [-2.5, 4.08, 18.72], [-0.83, 1.11, 18.73], [-2.5, 2.61, 19.98], [-2.5, 5.5, 20.16], [-0.83, 4.01, 21.41], [-2.5, 1.18, 21.43], [-0.83, 1.5, 22.44], [-2.52, 4.31, 23.4], [-0.84, 4.73, 24.3], [-2.51, 1.84, 24.33], [-0.83, 0.39, 25.59], [-0.84, 3.29, 25.82], [-2.49, 4.66, 26.95], [-0.89, 1.81, 27.04], [-2.25, 0.94, 28.18], [-7.5, 4.41, 6.61], [-9.16, 3.94, 7.31], [-7.5, 0.88, 7.57], [-9.17, 2.44, 8.61], [-9.17, 5.42, 8.94], [-7.5, 3.9, 10.05], [-9.16, 1.1, 10.18], [-7.5, 1.49, 11.15], [-9.17, 4.29, 12.04], [-7.5, 4.61, 13.06], [-9.17, 1.78, 13.07], [-7.5, 0.29, 14.33], [-7.5, 3.19, 14.5], [-9.17, 4.68, 15.75], [-7.5, 1.71, 15.77], [-9.17, 1.39, 16.78], [-7.5, 4.4, 17.7], [-9.17, 4.08, 18.72], [-7.5, 1.11, 18.73], [-9.17, 2.61, 19.98], [-9.17, 5.5, 20.16], [-7.5, 4.01, 21.41], [-9.17, 1.18, 21.43], [-7.5, 1.5, 22.44], [-9.17, 4.39, 23.36], [-7.49, 4.79, 24.33], [-9.14, 1.92, 24.36], [-7.48, 0.47, 25.71], [-7.59, 3.34, 25.73], [-9.15, 4.9, 26.84], [-7.49, 2.06, 27.32], [-9.37, 1.42, 28.2], [-7.13, 0.01, 41.39], [-3.8, 0.02, 40.42], [-5.47, 2.92, 39.38], [-7.14, 0.03, 38.2], [-3.81, 0.03, 37.08], [-5.47, 2.93, 35.95], [-7.14, 0.03, 34.82], [-3.84, 0.0, 33.74], [-5.43, 2.9, 32.65], [-7.14, 0.03, 31.46], [-3.74, 0.05, 30.33], [-5.76, 2.26, 29.37], [-2.13, 2.91, 41.39], [-8.8, 2.92, 40.42], [-0.47, 0.02, 39.38], [-2.14, 2.92, 38.2], [-8.8, 2.92, 37.08], [-0.47, 0.03, 35.95], [-2.14, 2.93, 34.82], [-8.78, 2.94, 33.63], [-0.49, 0.08, 32.68], [-2.05, 3.0, 31.19], [-8.79, 2.83, 30.14], [-0.69, 0.43, 29.46]], "relaxed_positions_A": [[-4.17, 4.41, 6.61], [-5.83, 3.94, 7.31], [-4.17, 0.88, 7.57], [-5.83, 2.44, 8.61], [-5.83, 5.42, 8.94], [-4.17, 3.9, 10.05], [-5.83, 1.1, 10.18], [-4.16, 1.49, 11.15], [-5.83, 4.29, 12.04], [-4.17, 4.61, 13.06], [-5.83, 1.78, 13.07], [-4.17, 0.29, 14.33], [-4.17, 3.19, 14.5], [-5.83, 4.68, 15.75], [-4.17, 1.71, 15.77], [-5.83, 1.39, 16.78], [-4.17, 4.4, 17.7], [-5.83, 4.08, 18.72], [-4.17, 1.11, 18.73], [-5.83, 2.61, 19.98], [-5.83, 5.5, 20.16], [-4.17, 4.01, 21.41], [-5.83, 1.18, 21.43], [-4.17, 1.5, 22.44], [-5.86, 4.37, 23.31], [-4.19, 4.72, 24.28], [-5.85, 1.85, 24.33], [-4.2, 0.36, 25.62], [-4.23, 3.27, 25.66], [-5.8, 4.73, 26.93], [-4.46, 1.82, 27.05], [-4.13, -0.33, 28.75], [-0.83, 4.41, 6.61], [-2.5, 3.94, 7.31], [-0.83, 0.88, 7.57], [-2.5, 2.44, 8.61], [-2.5, 5.42, 8.94], [-0.83, 3.9, 10.05], [-2.5, 1.1, 10.18], [-0.83, 1.49, 11.15], [-2.5, 4.29, 12.04], [-0.83, 4.61, 13.06], [-2.5, 1.78, 13.07], [-0.83, 0.29, 14.33], [-0.83, 3.19, 14.5], [-2.5, 4.68, 15.75], [-0.83, 1.71, 15.77], [-2.5, 1.39, 16.78], [-0.83, 4.4, 17.7], [-2.5, 4.08, 18.72], [-0.83, 1.11, 18.73], [-2.5, 2.61, 19.98], [-2.5, 5.5, 20.16], [-0.83, 4.01, 21.41], [-2.5, 1.18, 21.43], [-0.83, 1.5, 22.44], [-2.49, 4.37, 23.35], [-0.8, 4.69, 24.34], [-2.51, 1.84, 24.43], [-0.8, 0.3, 25.73], [-0.77, 3.25, 25.72], [-2.54, 4.57, 26.93], [-0.81, 1.77, 27.08], [-2.6, 2.08, 27.68], [-7.5, 4.41, 6.61], [-9.16, 3.94, 7.31], [-7.5, 0.88, 7.57], [-9.17, 2.44, 8.61], [-9.17, 5.42, 8.94], [-7.5, 3.9, 10.05], [-9.16, 1.1, 10.18], [-7.5, 1.49, 11.15], [-9.17, 4.29, 12.04], [-7.5, 4.61, 13.06], [-9.17, 1.78, 13.07], [-7.5, 0.29, 14.33], [-7.5, 3.19, 14.5], [-9.17, 4.68, 15.75], [-7.5, 1.71, 15.77], [-9.17, 1.39, 16.78], [-7.5, 4.4, 17.7], [-9.17, 4.08, 18.72], [-7.5, 1.11, 18.73], [-9.17, 2.61, 19.98], [-9.17, 5.5, 20.16], [-7.5, 4.01, 21.41], [-9.17, 1.18, 21.43], [-7.5, 1.5, 22.44], [-9.15, 4.35, 23.33], [-7.5, 4.68, 24.36], [-9.14, 1.83, 24.42], [-7.53, 0.32, 25.7], [-7.47, 3.24, 25.79], [-9.14, 4.61, 27.04], [-7.21, 1.77, 27.18], [-9.09, 2.08, 27.95], [-7.37, -1.14, 41.69], [-4.04, -1.13, 40.73], [-5.71, 1.77, 39.68], [-7.38, -1.12, 38.5], [-4.05, -1.12, 37.38], [-5.71, 1.78, 36.25], [-7.38, -1.12, 35.12], [-3.99, -1.1, 33.99], [-5.75, 1.75, 32.89], [-7.43, -1.04, 31.47], [-4.17, -1.56, 30.59], [-5.71, 1.15, 29.53], [-2.37, 1.76, 41.69], [-9.04, 1.77, 40.73], [-0.71, -1.13, 39.68], [-2.38, 1.77, 38.5], [-9.05, 1.78, 37.38], [-0.71, -1.12, 36.25], [-2.38, 1.78, 35.12], [-9.11, 1.69, 33.87], [-0.69, -1.21, 32.76], [-2.38, 1.61, 32.01], [-9.12, 1.82, 30.16], [-2.72, 1.08, 29.31]], "largest_force_eV_per_A": 0.05}, "notes_on_the_results": {"warnings": ["The joined cell has rearranged, moving an atom of O in SrZnO₂ by 2.5 Å and an atom of Mg in LaMg by 3.0 Å, and another search could end elsewhere.", "The crystals have begun to react or mix, and the values include that. These atoms have lost at least half of their shortest bonds to their own crystal, and are bonded to the other: 1 O of SrZnO₂ (from Zn to Mg)."]}, "run_times": ["structure search with the learned potential PET-MAD and D3 (120 atoms): 254 s on 16 vCPUs (AMD EPYC).", "r²SCAN+rVV10 potentials and edges of a bulk crystal in our DFT code (16 atoms): 10 s on 16 vCPUs (Intel Xeon).", "HSE06 band edges of a bulk crystal in our DFT code (16 atoms): 8 s on 16 vCPUs (AMD EPYC).", "r²SCAN+rVV10 relaxation of a slab in our DFT code, 6 runs (24 to 120 atoms): 38 to 1,537 s each on 16 vCPUs (AMD EPYC, Intel Xeon).", "r²SCAN+rVV10 single point of a slab in our DFT code, 5 runs (24 to 120 atoms): 65 to 822 s each on 16 vCPUs (AMD EPYC, Intel Xeon)."]}